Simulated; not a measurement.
{"material": "Pca2₁ HfO₂(110) on R3m BaTiO₃(11-20)", "family": "junctions of semiconductors and insulators", "design": {"substrate": "BaTiO3 R3m", "film": "HfO2 Pca2_1", "fit": 1}, "method": "One abrupt interface between two stoichiometric slabs in vacuum, at 0 K, with the film strained to the substrate. Indices are on the axes of each space group's standard setting. Each crystal was relaxed beforehand in r²SCAN+rVV10 in VASP. The learned potential PET-MAD ranked its faces and endings, and with D3 chose the arrangement, and but for magnetic metals and some other magnets set the film's thinning and inner displacements and each slab's far face, which DFT holds as they are. r²SCAN+rVV10 in our DFT code (PAW, 480 eV, dipole correction) relaxed up to 6 Å on each side of the interface, and the same atoms of each slab alone, for up to three pairs of endings. The values are those of the pair with the highest work of separation less the cost of its two cuts, which is the potential's less what the bare slabs gain in DFT. Band edges are those of the unstrained bulk crystals in HSE06, plus any spin–orbit shift from r²SCAN in VASP, lined up by the atoms' potentials in each slab's middle, and followed to the interface along any field there.", "check_against_measurements": {"summary": "The valence offsets were compared with published measurements on 103 pairs, whatever face was measured, and the conduction offsets on 40, many of them derived from measured gaps. They were 0.91 and 0.93 eV off (root mean square). Half of the valence offsets were within 0.38 eV, but 19 missed by over 1 eV, and the worst by 3.9 eV. Sorted afterwards, those with a face that is said to be made neutral by a partly filled plane, or with a warning of a field, did no better than predicting no change, and those with a gap of over 6 eV were about 1.2 eV off. The work and the dipole are unchecked. About a fifth of the library was added after this comparison: most of its magnets, ordered alloys and semimetals, every crystal of over 24 atoms, and those with Pr, Nd or a noble gas.", "properties": {"valence offset": {"bar": "missed, with a mean error in a change of 0.92 eV, against a bar of 0.35 and 1.76 for predicting no change", "least_change_taken_as_resolved": "0.95 eV"}, "conduction offset": {"bar": "missed, with a mean error in a change of 0.70 eV, against a bar of 0.35 and 1.42 for predicting no change", "least_change_taken_as_resolved": "0.95 eV"}}}, "warnings": ["Nothing tests how far the two crystals would react in time, or whether this interface could be grown. Other faces, endings or oxygen contents can give very different values."], "caution": "Some of these results are doubtful; see the notes after them.", "substrate": {"formula": "BaTiO3", "space_group": "R3m", "lattice_lengths_A": [5.654, 5.654, 6.944], "face": "(11-20)", "cells_in_the_ending": 1, "outer_planes_before_relaxing": "O, BaTiO at 1.4 Å, O₂ at 2.8 Å (the cut goes through a plane of O₂, and leaves it partly filled, with O)", "on_the_relaxed_bare_face": "each element's outermost atom lies at a depth of 0.0 Å for O, 1.0 Å for Ba and 1.2 Å for Ti", "hse06_gap_eV": 3.67, "r2scan_rvv10_gap_without_spin_orbit_coupling_eV": 2.6, "spin_orbit_coupling_included": true, "bare_ionisation_energy_eV": 7.01, "bare_electron_affinity_eV": 3.35}, "film": {"formula": "HfO2", "space_group": "Pca2_1", "lattice_lengths_A": [5.223, 5.015, 5.037], "face": "(110)", "cells_in_the_ending": 1, "outer_planes_before_relaxing": "O, Hf₂O at 0.6 Å, O₂ at 0.9 Å, HfO₃ at 2.4 Å", "on_the_relaxed_bare_face": "each element's outermost atom lies at a depth of 0.0 Å for O and 0.9 Å for Hf", "note": "The lattice lengths are the unstrained crystal's, and the bare levels the strained film's.", "hse06_gap_eV": 6.04, "r2scan_rvv10_gap_without_spin_orbit_coupling_eV": 4.95, "spin_orbit_coupling_included": true, "bare_ionisation_energy_eV": 7.23, "bare_electron_affinity_eV": 1.19}, "fit": "2 cells of HfO₂(110) on 3 of BaTiO₃(11-20), with [1-10] along [0001], in 68.0 Å² and 225 atoms; the film is strained by −2.8% and −4.1% in the plane and +2.9% along its normal", "values": {"valence_offset_eV": -0.76, "conduction_offset_eV": 1.61, "work_of_separation_J_per_m2": 1.83, "shortest_distance_across_A": 1.95, "interface_dipole_eV": -0.54, "alignment": "straddling (type I), with the lower conduction edge in BaTiO₃ and the higher valence edge in BaTiO₃"}, "standard_errors": {}, "definitions": {"valence_offset_eV": "The film's valence edge less the substrate's.", "conduction_offset_eV": "The film's conduction edge less the substrate's.", "work_of_separation_J_per_m2": "The energy to part the interface into two relaxed slabs, with the film still strained.", "shortest_distance_across_A": "The shortest distance between an atom of the substrate and one of the film.", "interface_dipole_eV": "How far joining raises the film's levels against the substrate's, from where a common vacuum level puts them."}, "search": ["the learned potential PET-MAD, with D3's dispersion, relaxed 64 placings of 2 pairs of endings, and has a work of separation of 1.93 J/m² for this one", "BaTiO₃ ends, before relaxing and in one cell of its face, in O, BaTiO at 1.4 Å, O₂ at 2.8 Å (the cut goes through a plane of O₂, and leaves it partly filled, with O)", "HfO₂ ends, before relaxing and in one cell of its face, in O, Hf₂O at 0.6 Å, O₂ at 0.9 Å, HfO₃ at 2.4 Å"], "other_endings": ["in the same DFT with HfO₂ ending in HfO₃, Hf at 0.4 Å, O at 0.9 Å, O at 1.3 Å, which ranks 0.18 J/m² behind: valence offset −0.45 eV, conduction offset +1.92 eV, dipole +0.32 eV and work of separation 1.86 J/m², with a bare ionisation energy of 7.78 eV for HfO₂ and Hf–O nearest across (its joined cell's furthest atom, of O, moved 2.39 Å; less sure, for a rearranged joined cell, a rearranged bare slab and the start of a reaction or of mixing)"], "bonding": "shortest distance across 1.95 Å (O–Ti, the film's atom first); contacts within 1.17 times their covalent radii and 0.7 Å of both atoms' shortest: O–Ti 2.9 per nm² at 1.95–2.06 Å, Hf–O 4.4 per nm² at 1.98–2.18 Å, O–Ba 1.5 per nm² at 2.74 Å", "structure": {"cell_A": [[4.017, 5.664, 0.0], [-7.988, 5.664, 0.0], [0.0, 0.0, 53.76]], "symbols": "O Ba Ti O O O Ba Ti O O O Ba Ti O O O Ba Ti O O O Ba Ti O O O Ba Ti O O O Ba Ti O O O Ba Ti O O O Ba Ti O O O Ba Ti O O O Ba Ti O O O Ba Ti O O O Ba Ti O O O Ba Ti O O O Ba Ti O O O Ba Ti O O O Ba Ti O O O Ba Ti O O O Ba Ti O O O Ba Ti O O O Ba Ti O O O Hf Hf O O O O O O Hf Hf O O Hf Hf O O O O O O Hf Hf O O Hf Hf O O O O O O Hf Hf O O Hf Hf O O O O O O Hf Hf O O Hf Hf O O O O O O Hf Hf O O Hf Hf O O O O O O Hf Hf O O Hf Hf O O O O O O Hf Hf O O Hf Hf O O O O O O Hf Hf O O Hf Hf O O O O O O Hf Hf O O Hf Hf O O O O O O Hf Hf O", "substrate_atoms": 105, "positions_from_the_learned_potential_A": [[-2.01, 9.9, 7.37], [-4.01, 5.64, 8.4], [-1.98, 8.7, 8.62], [-0.03, 8.33, 8.54], [-2.02, 9.82, 10.04], [-2.03, 6.91, 9.88], [0.02, 8.49, 11.4], [-1.93, 5.74, 11.34], [-4.06, 5.61, 11.35], [-2.02, 7.0, 12.76], [-2.02, 9.83, 12.8], [-3.99, 5.66, 14.19], [-1.94, 8.55, 14.19], [-0.05, 8.44, 14.19], [-2.02, 9.83, 15.59], [-2.02, 7.0, 15.63], [0.02, 8.49, 17.02], [-1.95, 5.72, 17.02], [-4.05, 5.6, 17.02], [-2.02, 7.0, 18.42], [-2.02, 9.83, 18.45], [-3.99, 5.66, 19.85], [-1.94, 8.55, 19.85], [-0.05, 8.44, 19.85], [-2.01, 9.82, 21.22], [-2.02, 6.99, 21.32], [-3.97, 2.82, 22.66], [-1.96, 5.7, 22.74], [-4.05, 5.62, 22.68], [-1.98, 6.94, 24.17], [-2.03, 9.9, 24.07], [-4.03, 5.61, 25.69], [-1.99, 8.63, 25.34], [-0.19, 8.45, 25.53], [-2.36, 9.7, 26.86], [1.98, 4.23, 7.37], [4.0, 5.64, 8.4], [2.0, 3.03, 8.62], [-4.03, 8.33, 8.54], [1.97, 4.16, 10.04], [-6.03, 6.91, 9.88], [-3.98, 8.49, 11.4], [-5.93, 5.74, 11.34], [3.94, 5.61, 11.35], [-6.03, 7.0, 12.76], [1.97, 4.17, 12.8], [-3.97, 11.33, 14.19], [-5.94, 8.55, 14.19], [-4.05, 8.44, 14.19], [1.97, 4.17, 15.59], [-6.03, 7.0, 15.63], [-3.98, 8.49, 17.02], [-5.95, 5.72, 17.02], [3.95, 5.6, 17.02], [-6.03, 7.0, 18.42], [1.97, 4.17, 18.45], [-3.97, 11.33, 19.85], [-5.94, 8.55, 19.85], [-4.05, 8.44, 19.85], [1.97, 4.16, 21.23], [-6.02, 7.01, 21.23], [-3.99, 8.51, 22.61], [-5.91, 5.78, 22.66], [3.93, 5.63, 22.67], [-6.02, 7.02, 23.98], [2.0, 4.19, 24.09], [0.03, 0.24, 25.46], [-5.7, 8.6, 25.55], [-3.94, 8.19, 25.27], [2.69, 4.19, 26.76], [-2.03, 4.23, 7.37], [-0.0, 5.64, 8.4], [-2.0, 3.03, 8.62], [-0.04, 2.67, 8.54], [-2.03, 4.16, 10.04], [1.97, 6.91, 9.88], [0.0, 2.82, 11.4], [2.07, 5.74, 11.34], [-0.06, 5.61, 11.35], [1.98, 7.0, 12.76], [-2.03, 4.17, 12.8], [0.01, 5.66, 14.19], [-1.95, 2.89, 14.19], [-0.06, 2.77, 14.19], [-2.03, 4.17, 15.59], [1.98, 7.0, 15.63], [0.0, 2.83, 17.02], [2.05, 5.72, 17.02], [-0.05, 5.6, 17.02], [1.98, 7.0, 18.42], [-2.03, 4.17, 18.45], [0.01, 5.66, 19.85], [-1.95, 2.89, 19.85], [-0.06, 2.77, 19.85], [-2.03, 4.15, 21.23], [1.96, 6.99, 21.29], [0.0, 2.85, 22.69], [2.07, 5.71, 22.7], [-0.07, 5.58, 22.71], [1.94, 7.0, 24.11], [-2.12, 4.17, 24.12], [0.08, 5.56, 25.5], [-1.97, 2.87, 25.57], [-0.16, 2.85, 25.51], [-2.02, 4.3, 26.83], [-1.84, 7.56, 46.39], [-1.14, 9.26, 45.52], [-3.01, 6.31, 45.38], [-4.97, 5.76, 45.49], [-3.04, 9.7, 45.22], [-3.05, 4.28, 45.41], [-3.82, 7.35, 43.83], [-0.89, 8.46, 43.77], [-1.79, 5.98, 43.77], [-5.83, 6.67, 43.77], [-3.82, 9.45, 43.43], [-6.26, 4.96, 42.83], [-3.46, 4.65, 42.58], [-2.93, 6.52, 41.91], [-4.98, 3.65, 41.76], [-2.97, 8.58, 41.64], [-4.96, 6.82, 41.6], [-0.9, 7.23, 41.57], [-5.76, 4.61, 40.09], [-2.71, 5.75, 40.07], [-3.73, 3.3, 40.02], [-3.71, 9.65, 39.88], [-5.77, 6.72, 39.73], [-4.16, 7.86, 39.15], [-1.35, 7.6, 38.79], [-4.83, 3.82, 38.2], [-2.9, 6.58, 38.06], [-4.91, 5.87, 37.92], [-2.87, 9.76, 37.87], [-2.82, 4.51, 37.85], [-3.67, 7.56, 36.37], [-0.62, 8.69, 36.35], [-1.64, 6.24, 36.29], [-5.64, 6.94, 36.16], [-3.68, 9.67, 36.01], [-6.09, 5.14, 35.43], [-3.28, 4.88, 35.07], [-2.74, 6.77, 34.48], [-4.82, 3.86, 34.34], [-2.82, 8.81, 34.2], [-4.8, 7.04, 34.15], [-0.73, 7.46, 34.13], [-5.65, 4.75, 32.49], [-2.48, 5.99, 32.71], [-3.6, 3.51, 32.48], [-3.61, 9.83, 32.5], [-5.58, 6.95, 32.27], [-3.92, 8.03, 31.67], [-0.96, 7.65, 31.01], [-4.56, 4.02, 30.63], [-2.79, 7.13, 30.2], [-4.9, 6.04, 30.32], [-2.45, 9.33, 29.89], [-2.6, 5.08, 30.45], [-3.8, 7.48, 28.44], [-3.58, 3.35, 28.95], [-1.49, 6.51, 28.53], [-5.81, 7.14, 28.77], [-3.75, 9.68, 28.32], [-6.04, 7.14, 26.79], [2.16, 4.72, 46.39], [2.86, 6.42, 45.52], [0.98, 3.48, 45.38], [-0.97, 2.93, 45.49], [0.96, 6.87, 45.22], [0.94, 1.45, 45.41], [0.17, 4.51, 43.83], [3.11, 5.63, 43.77], [2.2, 3.14, 43.77], [-1.84, 3.83, 43.77], [0.17, 6.62, 43.43], [-2.27, 2.13, 42.83], [0.53, 1.81, 42.58], [1.07, 3.68, 41.91], [-0.99, 0.82, 41.76], [1.02, 5.75, 41.64], [-0.96, 3.99, 41.6], [3.09, 4.4, 41.57], [-1.76, 1.78, 40.09], [1.29, 2.91, 40.07], [0.26, 0.46, 40.02], [0.28, 6.82, 39.88], [-1.78, 3.89, 39.73], [-0.17, 5.03, 39.15], [2.65, 4.76, 38.79], [-0.83, 0.99, 38.2], [1.1, 3.75, 38.06], [-0.91, 3.03, 37.92], [1.12, 6.93, 37.87], [1.17, 1.68, 37.85], [0.33, 4.72, 36.37], [3.38, 5.86, 36.35], [2.35, 3.41, 36.29], [-1.65, 4.1, 36.16], [0.31, 6.84, 36.01], [-2.09, 2.31, 35.43], [0.72, 2.05, 35.07], [1.26, 3.94, 34.48], [-0.83, 1.03, 34.34], [1.18, 5.98, 34.2], [-0.8, 4.21, 34.15], [3.26, 4.63, 34.13], [-1.62, 1.97, 32.58], [1.59, 3.17, 32.66], [0.44, 0.66, 32.61], [0.42, 7.04, 32.44], [-1.64, 4.2, 32.3], [0.04, 5.2, 31.8], [3.0, 4.87, 31.18], [-0.59, 1.16, 30.78], [1.21, 4.08, 30.54], [-0.89, 3.23, 30.39], [1.47, 6.72, 30.3], [1.26, 2.0, 30.58], [0.35, 4.84, 28.77], [-7.71, 6.01, 28.91], [-5.54, 9.1, 29.08], [-1.63, 4.45, 28.77], [0.49, 7.01, 28.62], [1.65, 7.18, 27.03]], "relaxed_positions_A": [[-2.01, 9.9, 7.37], [-4.01, 5.64, 8.4], [-1.98, 8.7, 8.62], [-0.03, 8.33, 8.54], [-2.02, 9.82, 10.04], [-2.03, 6.91, 9.88], [0.02, 8.49, 11.4], [-1.93, 5.74, 11.34], [-4.06, 5.61, 11.35], [-2.02, 7.0, 12.76], [-2.02, 9.83, 12.8], [-3.99, 5.66, 14.19], [-1.94, 8.55, 14.19], [-0.05, 8.44, 14.19], [-2.02, 9.83, 15.59], [-2.02, 7.0, 15.63], [0.02, 8.49, 17.02], [-1.95, 5.72, 17.02], [-4.05, 5.6, 17.02], [-2.02, 7.0, 18.42], [-2.02, 9.83, 18.45], [-3.99, 5.66, 19.85], [-1.94, 8.55, 19.85], [-0.05, 8.44, 19.85], [-2.01, 9.82, 21.23], [-2.02, 6.99, 21.33], [-3.98, 2.81, 22.66], [-1.96, 5.69, 22.72], [-4.05, 5.62, 22.68], [-1.98, 6.93, 24.18], [-2.02, 9.89, 24.07], [-4.03, 5.6, 25.66], [-1.99, 8.61, 25.34], [-0.19, 8.44, 25.53], [-2.37, 9.7, 26.87], [1.98, 4.23, 7.37], [4.0, 5.64, 8.4], [2.0, 3.03, 8.62], [-4.03, 8.33, 8.54], [1.97, 4.16, 10.04], [-6.03, 6.91, 9.88], [-3.98, 8.49, 11.4], [-5.93, 5.74, 11.34], [3.94, 5.61, 11.35], [-6.03, 7.0, 12.76], [1.97, 4.17, 12.8], [-3.97, 11.33, 14.19], [-5.94, 8.55, 14.19], [-4.05, 8.44, 14.19], [1.97, 4.17, 15.59], [-6.03, 7.0, 15.63], [-3.98, 8.49, 17.02], [-5.95, 5.72, 17.02], [3.95, 5.6, 17.02], [-6.03, 7.0, 18.42], [1.97, 4.17, 18.45], [-3.97, 11.33, 19.85], [-5.94, 8.55, 19.85], [-4.05, 8.44, 19.85], [1.97, 4.17, 21.24], [-6.02, 7.01, 21.24], [-3.99, 8.5, 22.62], [-5.92, 5.77, 22.65], [3.94, 5.63, 22.67], [-6.02, 7.01, 23.99], [2.0, 4.19, 24.1], [0.03, 0.23, 25.46], [-5.71, 8.59, 25.55], [-3.95, 8.19, 25.28], [2.7, 4.18, 26.76], [-2.03, 4.23, 7.37], [-0.0, 5.64, 8.4], [-2.0, 3.03, 8.62], [-0.04, 2.67, 8.54], [-2.03, 4.16, 10.04], [1.97, 6.91, 9.88], [0.0, 2.82, 11.4], [2.07, 5.74, 11.34], [-0.06, 5.61, 11.35], [1.98, 7.0, 12.76], [-2.03, 4.17, 12.8], [0.01, 5.66, 14.19], [-1.95, 2.89, 14.19], [-0.06, 2.77, 14.19], [-2.03, 4.17, 15.59], [1.98, 7.0, 15.63], [0.0, 2.83, 17.02], [2.05, 5.72, 17.02], [-0.05, 5.6, 17.02], [1.98, 7.0, 18.42], [-2.03, 4.17, 18.45], [0.01, 5.66, 19.85], [-1.95, 2.89, 19.85], [-0.06, 2.77, 19.85], [-2.03, 4.16, 21.25], [1.96, 7.0, 21.3], [0.0, 2.84, 22.69], [2.07, 5.71, 22.69], [-0.07, 5.58, 22.71], [1.94, 7.01, 24.11], [-2.12, 4.16, 24.12], [0.07, 5.56, 25.49], [-1.97, 2.87, 25.55], [-0.16, 2.85, 25.51], [-2.02, 4.31, 26.83], [-1.84, 7.54, 46.39], [-1.14, 9.24, 45.52], [-3.01, 6.29, 45.38], [-4.97, 5.74, 45.49], [-3.04, 9.68, 45.22], [-3.05, 4.26, 45.41], [-3.82, 7.33, 43.83], [-0.89, 8.44, 43.76], [-1.79, 5.96, 43.77], [-5.83, 6.65, 43.77], [-3.82, 9.43, 43.43], [-6.26, 4.95, 42.83], [-3.46, 4.63, 42.58], [-2.93, 6.5, 41.91], [-4.98, 3.63, 41.76], [-2.97, 8.56, 41.64], [-4.96, 6.8, 41.6], [-0.9, 7.21, 41.57], [-5.76, 4.59, 40.09], [-2.71, 5.73, 40.06], [-3.74, 3.28, 40.01], [-3.72, 9.64, 39.88], [-5.77, 6.7, 39.73], [-4.16, 7.84, 39.15], [-1.35, 7.58, 38.79], [-4.83, 3.8, 38.2], [-2.9, 6.56, 38.06], [-4.91, 5.85, 37.92], [-2.87, 9.74, 37.87], [-2.83, 4.49, 37.85], [-3.67, 7.54, 36.37], [-0.62, 8.67, 36.34], [-1.64, 6.22, 36.29], [-5.64, 6.92, 36.16], [-3.68, 9.65, 36.01], [-6.09, 5.12, 35.43], [-3.28, 4.86, 35.07], [-2.74, 6.75, 34.48], [-4.82, 3.84, 34.34], [-2.82, 8.79, 34.2], [-4.8, 7.03, 34.15], [-0.74, 7.44, 34.13], [-5.65, 4.73, 32.51], [-2.51, 5.97, 32.71], [-3.6, 3.48, 32.48], [-3.61, 9.81, 32.5], [-5.58, 6.92, 32.27], [-3.94, 8.02, 31.67], [-0.97, 7.63, 31.03], [-4.57, 4.0, 30.63], [-2.79, 7.11, 30.21], [-4.9, 6.02, 30.33], [-2.46, 9.33, 29.91], [-2.6, 5.06, 30.46], [-3.81, 7.47, 28.46], [-3.6, 3.34, 28.96], [-1.49, 6.51, 28.54], [-5.82, 7.13, 28.77], [-3.76, 9.66, 28.31], [-6.04, 7.13, 26.8], [2.16, 4.7, 46.39], [2.85, 6.41, 45.52], [0.98, 3.46, 45.38], [-0.97, 2.91, 45.49], [0.95, 6.85, 45.22], [0.94, 1.43, 45.41], [0.17, 4.5, 43.83], [3.11, 5.61, 43.76], [2.2, 3.13, 43.77], [-1.84, 3.82, 43.77], [0.17, 6.6, 43.43], [-2.27, 2.11, 42.83], [0.53, 1.8, 42.58], [1.07, 3.67, 41.91], [-0.99, 0.8, 41.76], [1.02, 5.73, 41.64], [-0.96, 3.97, 41.6], [3.09, 4.38, 41.57], [-1.77, 1.76, 40.09], [1.28, 2.9, 40.06], [0.26, 0.44, 40.01], [0.28, 6.8, 39.88], [-1.78, 3.87, 39.73], [-0.17, 5.01, 39.15], [2.64, 4.74, 38.79], [-0.83, 0.97, 38.2], [1.1, 3.73, 38.06], [-0.92, 3.02, 37.92], [1.12, 6.91, 37.87], [1.17, 1.66, 37.85], [0.32, 4.71, 36.37], [3.37, 5.84, 36.34], [2.35, 3.39, 36.29], [-1.65, 4.09, 36.16], [0.31, 6.82, 36.01], [-2.09, 2.29, 35.43], [0.72, 2.03, 35.07], [1.26, 3.92, 34.48], [-0.83, 1.01, 34.34], [1.17, 5.96, 34.2], [-0.8, 4.19, 34.15], [3.26, 4.61, 34.13], [-1.61, 1.96, 32.6], [1.57, 3.14, 32.67], [0.44, 0.64, 32.61], [0.43, 7.02, 32.43], [-1.64, 4.18, 32.29], [0.04, 5.19, 31.79], [2.98, 4.86, 31.21], [-0.59, 1.14, 30.77], [1.2, 4.05, 30.54], [-0.89, 3.21, 30.39], [1.46, 6.73, 30.31], [1.26, 1.98, 30.58], [0.35, 4.84, 28.78], [-7.72, 5.98, 28.93], [-5.56, 9.08, 29.08], [-1.63, 4.44, 28.77], [0.48, 7.0, 28.62], [1.65, 7.17, 27.04]], "largest_force_eV_per_A": 0.047}, "notes_on_the_results": {"warnings": ["BaTiO₃'s bare levels, and so the dipole, are those of its partly filled plane, and may be far from a real surface's. So may the line-up, where the crystals hardly bond.", "In the slab of HfO₂, the elements' potentials have shifted from the bulk's by amounts that differ by 0.39 eV, and their mean places its edges.", "The joined cell has rearranged, moving an atom of O in HfO₂ by 2.1 Å, and another search could end elsewhere.", "The crystals have begun to react or mix, and the values include that. These atoms have lost at least half of their shortest bonds to their own crystal, and are bonded to the other: 2 O of HfO₂ (from Hf to Ti)."]}, "run_times": ["structure search with the learned potential PET-MAD and D3 (225 atoms): 1,021 s on 16 vCPUs (AMD EPYC).", "r²SCAN+rVV10 potentials and edges of a bulk crystal in our DFT code, 2 runs (5 to 12 atoms): 8 to 10 s each on 16 vCPUs (Intel Xeon).", "HSE06 band edges of a bulk crystal in our DFT code, 2 runs (5 to 12 atoms): 6 to 11 s each on 16 vCPUs (AMD EPYC).", "r²SCAN+rVV10 relaxation of a slab in our DFT code, 5 runs (105 to 225 atoms): 80 to 901 s each on 16 vCPUs (AMD EPYC, Intel Xeon).", "r²SCAN+rVV10 single point of a slab in our DFT code, 5 runs (105 to 225 atoms): 61 to 459 s each on 16 vCPUs (AMD EPYC, Intel Xeon)."]}